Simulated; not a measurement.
{"series": "Wet etching by HF₂⁻, with 1 further water molecule: Si(OSiH₃)–OSiH₃, with OH or F on the centre", "what_changes": "the number of F groups on the centre", "about": "These values are gathered from the members' own records, and the series may have further members that aren't given here. A pair of members is compared in the methods that have both. The methods disagree on it if two put it in opposite orders, each by more than any stated margin, and it's otherwise too close to tell if one is within that margin. Signs are counted likewise. A percentage is null where the mean size is within the margin. Agreement between methods doesn't show that they're right.", "quantities": [{"quantity": "the free-energy barrier at 25 °C, in kJ/mol, as the largest rise from the separate reactants, their complex or an intermediate", "methods_and_checks": ["Each cluster is a free molecule, whose name gives the bond that breaks after a dash, or as atoms 1 and 2 of its SMILES, and one step's rate isn't a film's etch rate. The functionals' values are def2-TZVPD single points by PySCF 2.15.1, in SMD water unless another continuum is named, on B3LYP-D4's structures, which a learned potential proposed, and with B3LYP-D4's vibrations. Any CCSD(T) is Psi4 1.11's DLPNO, with MP2's correction to the basis limit and ωB97M-V's solvation. The separate reactants are the cluster alone, and the etchant with its waters, each at 1 mol/L but for water, which is pure. Every method's barrier is along the path whose top is the lowest found by ωB97M-V, though it may start from a minimum beside that path, and every method's highest free energy is on that same path, which needn't be the lowest by the other methods. These calculations missed their check against measurements. ωB97M-V's barriers are 13 kJ/mol (17%) off on average for molecules in water, and order 49 of 53 clearly different pairs rightly, but its differences are about as far off as the measured ones are large. Against films' etch rates it's 27 kJ/mol (30%) off for Si, Ge and their compounds, and 44 (54%) too low for metals' oxides. It orders only 24 of 35 clear pairs of films rightly, and wrongly makes nitride faster than silica in dilute HF, and Ge slower than Si in H₂O₂.", "The continuum alone hydrates a small ion too weakly, so with few waters the separate reactants lie too high, by tens of kJ/mol where there are none, and the levels above them are too low. The barrier can still be much higher, with so little water to carry a proton or hydrate the group that leaves."], "members": [{"member": "Si(OSiH₃)(OH)₂–OSiH₃", "note": "Associative.", "ωB97M-V": 38.2, "PBE0-D3(BJ)": 47.8, "r²SCAN-D4": 38.2, "LC-ωPBE-D3(BJ)": 48.3, "CCSD(T)": 41.8, "ωB97M-V in C-PCM": 40.5}, {"member": "Si(OSiH₃)F₂–OSiH₃", "note": "Associative.", "ωB97M-V": 36.4, "PBE0-D3(BJ)": 49.1, "r²SCAN-D4": 31.7, "LC-ωPBE-D3(BJ)": 46.5, "CCSD(T)": 48.6, "ωB97M-V in C-PCM": 38.3}], "agreement": {"margin": 4.0, "all methods": {"on_each_member's_sign": {"agree": 2, "disagree": 0}, "on_each_pair's_order": {"agree": 0, "disagree": 1}}, "PBE0-D3(BJ) against ωB97M-V": {"on_each_member's_sign": {"agree": 2, "disagree": 0}, "on_each_pair's_order": {"agree": 0, "disagree": 0, "too_close_to_tell": 1}, "mean_difference": 11.1, "mean_absolute_difference_as_percent_of_the_mean_size": 29.9, "mean_absolute_difference_in_changes_between_members_as_percent_of_their_mean_size": null}, "r²SCAN-D4 against ωB97M-V": {"on_each_member's_sign": {"agree": 2, "disagree": 0}, "on_each_pair's_order": {"agree": 0, "disagree": 0, "too_close_to_tell": 1}, "mean_difference": -2.35, "mean_absolute_difference_as_percent_of_the_mean_size": 6.3, "mean_absolute_difference_in_changes_between_members_as_percent_of_their_mean_size": null}, "LC-ωPBE-D3(BJ) against ωB97M-V": {"on_each_member's_sign": {"agree": 2, "disagree": 0}, "on_each_pair's_order": {"agree": 0, "disagree": 0, "too_close_to_tell": 1}, "mean_difference": 10.1, "mean_absolute_difference_as_percent_of_the_mean_size": 27.1, "mean_absolute_difference_in_changes_between_members_as_percent_of_their_mean_size": null}, "CCSD(T) against ωB97M-V": {"on_each_member's_sign": {"agree": 2, "disagree": 0}, "on_each_pair's_order": {"agree": 0, "disagree": 0, "too_close_to_tell": 1}, "mean_difference": 7.9, "mean_absolute_difference_as_percent_of_the_mean_size": 21.2, "mean_absolute_difference_in_changes_between_members_as_percent_of_their_mean_size": null}, "ωB97M-V in C-PCM against ωB97M-V": {"on_each_member's_sign": {"agree": 2, "disagree": 0}, "on_each_pair's_order": {"agree": 0, "disagree": 0, "too_close_to_tell": 1}, "mean_difference": 2.1, "mean_absolute_difference_as_percent_of_the_mean_size": 5.6, "mean_absolute_difference_in_changes_between_members_as_percent_of_their_mean_size": null}}}, {"quantity": "the path's highest free energy above the separate reactants at 25 °C, in kJ/mol", "methods_and_checks": ["Each cluster is a free molecule, whose name gives the bond that breaks after a dash, or as atoms 1 and 2 of its SMILES, and one step's rate isn't a film's etch rate. The functionals' values are def2-TZVPD single points by PySCF 2.15.1, in SMD water unless another continuum is named, on B3LYP-D4's structures, which a learned potential proposed, and with B3LYP-D4's vibrations. Any CCSD(T) is Psi4 1.11's DLPNO, with MP2's correction to the basis limit and ωB97M-V's solvation. The separate reactants are the cluster alone, and the etchant with its waters, each at 1 mol/L but for water, which is pure. Every method's barrier is along the path whose top is the lowest found by ωB97M-V, though it may start from a minimum beside that path, and every method's highest free energy is on that same path, which needn't be the lowest by the other methods. These calculations missed their check against measurements. ωB97M-V's barriers are 13 kJ/mol (17%) off on average for molecules in water, and order 49 of 53 clearly different pairs rightly, but its differences are about as far off as the measured ones are large. Against films' etch rates it's 27 kJ/mol (30%) off for Si, Ge and their compounds, and 44 (54%) too low for metals' oxides. It orders only 24 of 35 clear pairs of films rightly, and wrongly makes nitride faster than silica in dilute HF, and Ge slower than Si in H₂O₂.", "The continuum alone hydrates a small ion too weakly, so with few waters the separate reactants lie too high, by tens of kJ/mol where there are none, and the levels above them are too low. The barrier can still be much higher, with so little water to carry a proton or hydrate the group that leaves."], "members": [{"member": "Si(OSiH₃)(OH)₂–OSiH₃", "ωB97M-V": 38.2, "PBE0-D3(BJ)": 47.8, "r²SCAN-D4": 38.2, "LC-ωPBE-D3(BJ)": 48.3, "CCSD(T)": 41.8, "ωB97M-V in C-PCM": 40.5}, {"member": "Si(OSiH₃)F₂–OSiH₃", "ωB97M-V": 35.4, "PBE0-D3(BJ)": 49.1, "r²SCAN-D4": 29.1, "LC-ωPBE-D3(BJ)": 46.5, "CCSD(T)": 48.6, "ωB97M-V in C-PCM": 38.1}], "agreement": {"margin": 4.0, "all methods": {"on_each_member's_sign": {"agree": 2, "disagree": 0}, "on_each_pair's_order": {"agree": 0, "disagree": 1}}, "PBE0-D3(BJ) against ωB97M-V": {"on_each_member's_sign": {"agree": 2, "disagree": 0}, "on_each_pair's_order": {"agree": 0, "disagree": 0, "too_close_to_tell": 1}, "mean_difference": 11.6, "mean_absolute_difference_as_percent_of_the_mean_size": 31.7, "mean_absolute_difference_in_changes_between_members_as_percent_of_their_mean_size": null}, "r²SCAN-D4 against ωB97M-V": {"on_each_member's_sign": {"agree": 2, "disagree": 0}, "on_each_pair's_order": {"agree": 0, "disagree": 0, "too_close_to_tell": 1}, "mean_difference": -3.15, "mean_absolute_difference_as_percent_of_the_mean_size": 8.6, "mean_absolute_difference_in_changes_between_members_as_percent_of_their_mean_size": null}, "LC-ωPBE-D3(BJ) against ωB97M-V": {"on_each_member's_sign": {"agree": 2, "disagree": 0}, "on_each_pair's_order": {"agree": 0, "disagree": 0, "too_close_to_tell": 1}, "mean_difference": 10.6, "mean_absolute_difference_as_percent_of_the_mean_size": 28.8, "mean_absolute_difference_in_changes_between_members_as_percent_of_their_mean_size": null}, "CCSD(T) against ωB97M-V": {"on_each_member's_sign": {"agree": 2, "disagree": 0}, "on_each_pair's_order": {"agree": 0, "disagree": 0, "too_close_to_tell": 1}, "mean_difference": 8.4, "mean_absolute_difference_as_percent_of_the_mean_size": 22.8, "mean_absolute_difference_in_changes_between_members_as_percent_of_their_mean_size": null}, "ωB97M-V in C-PCM against ωB97M-V": {"on_each_member's_sign": {"agree": 2, "disagree": 0}, "on_each_pair's_order": {"agree": 0, "disagree": 0, "too_close_to_tell": 1}, "mean_difference": 2.5, "mean_absolute_difference_as_percent_of_the_mean_size": 6.8, "mean_absolute_difference_in_changes_between_members_as_percent_of_their_mean_size": null}}}]}